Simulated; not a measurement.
{"material": "Pa-3 PtP₂(100) on Cmcm Sr₃Sn₂O₇(100)", "family": "junctions of semiconductors and insulators", "design": {"substrate": "Sr3Sn2O7", "film": "PtP2", "fit": 1}, "method": "One abrupt interface between two stoichiometric slabs in vacuum, at 0 K, with the film strained to the substrate. Indices are on the axes of each space group's standard setting. Each crystal was relaxed beforehand in r²SCAN+rVV10 in VASP. The learned potential PET-MAD ranked its faces and endings, and with D3 chose the arrangement, and but for magnetic metals and some other magnets set the film's thinning and inner displacements and each slab's far face, which DFT holds as they are. r²SCAN+rVV10 in our DFT code (PAW, 480 eV, dipole correction) relaxed up to 6 Å on each side of the interface, and the same atoms of each slab alone, for up to three pairs of endings. The values are those of the pair with the highest work of separation less the cost of its two cuts, which is the potential's less what the bare slabs gain in DFT. Band edges are those of the unstrained bulk crystals in HSE06, plus any spin–orbit shift from r²SCAN in VASP, lined up by the atoms' potentials in each slab's middle, and followed to the interface along any field there.", "check_against_measurements": {"summary": "The valence offsets were compared with published measurements on 103 pairs, whatever face was measured, and the conduction offsets on 40, many of them derived from measured gaps. They were 0.91 and 0.93 eV off (root mean square). Half of the valence offsets were within 0.38 eV, but 19 missed by over 1 eV, and the worst by 3.9 eV. Sorted afterwards, those with a face that is said to be made neutral by a partly filled plane, or with a warning of a field, did no better than predicting no change, and those with a gap of over 6 eV were about 1.2 eV off. The work and the dipole are unchecked. About a fifth of the library was added after this comparison: most of its magnets, ordered alloys and semimetals, every crystal of over 24 atoms, and those with Pr, Nd or a noble gas.", "properties": {"valence offset": {"bar": "missed, with a mean error in a change of 0.92 eV, against a bar of 0.35 and 1.76 for predicting no change", "least_change_taken_as_resolved": "0.95 eV"}, "conduction offset": {"bar": "missed, with a mean error in a change of 0.70 eV, against a bar of 0.35 and 1.42 for predicting no change", "least_change_taken_as_resolved": "0.95 eV"}}}, "known_limit": "Our DFT code often warns that a k-mesh, which is shifted off Γ, lacks the crystal's symmetry. For 107 bulk crystals with that warning, the HSE06 gaps were within 0.1 eV of VASP's. Its effect on the slabs is untested.", "warnings": ["Nothing tests how far the two crystals would react in time, or whether this interface could be grown. Other faces, endings or oxygen contents can give very different values."], "caution": "Some of these results are doubtful; see the notes after them.", "substrate": {"formula": "Sr3Sn2O7", "space_group": "Cmcm", "lattice_lengths_A": [20.533, 5.791, 5.709], "face": "(100)", "cells_in_the_ending": 1, "outer_planes_before_relaxing": "Sr₂O₂, Sn₂O₂ at 1.9 Å, O₂ at 2.3 Å", "on_the_relaxed_bare_face": "each element's outermost atom lies at a depth of 0.0 Å for O, 0.2 Å for Sr and 2.0 Å for Sn", "hse06_gap_eV": 4.13, "r2scan_rvv10_gap_without_spin_orbit_coupling_eV": 3.16, "spin_orbit_coupling_included": true, "bare_ionisation_energy_eV": 5.34, "bare_electron_affinity_eV": 1.21}, "film": {"formula": "PtP2", "space_group": "Pa-3", "lattice_lengths_A": [5.713, 5.713, 5.713], "face": "(100)", "cells_in_the_ending": 1, "outer_planes_before_relaxing": "P₂, Pt₂ at 0.6 Å, P₂ at 1.3 Å, P₂ at 2.9 Å", "on_the_relaxed_bare_face": "each element's outermost atom lies at a depth of 0.0 Å for P and 0.7 Å for Pt", "note": "The lattice lengths are the unstrained crystal's, and the bare levels the strained film's.", "hse06_gap_eV": 1.76, "r2scan_rvv10_gap_without_spin_orbit_coupling_eV": 1.41, "spin_orbit_coupling_included": true, "bare_ionisation_energy_eV": 6.12, "bare_electron_affinity_eV": 4.37}, "fit": "1 cell of PtP₂(100) on 1 of Sr₃Sn₂O₇(100), with [001] along [001], in 33.1 Å² and 96 atoms; the film is strained by +1.4% and −0.1% in the plane and −0.1% along its normal", "values": {"valence_offset_eV": 3.74, "conduction_offset_eV": 1.37, "work_of_separation_J_per_m2": 0.89, "shortest_distance_across_A": 1.65, "interface_dipole_eV": 4.52, "alignment": "staggered (type II), with the lower conduction edge in Sr₃Sn₂O₇ and the higher valence edge in PtP₂"}, "standard_errors": {}, "definitions": {"valence_offset_eV": "The film's valence edge less the substrate's.", "conduction_offset_eV": "The film's conduction edge less the substrate's.", "work_of_separation_J_per_m2": "The energy to part the interface into two relaxed slabs, with the film still strained.", "shortest_distance_across_A": "The shortest distance between an atom of the substrate and one of the film.", "interface_dipole_eV": "How far joining raises the film's levels against the substrate's, from where a common vacuum level puts them."}, "search": ["the learned potential PET-MAD, with D3's dispersion, relaxed 32 placings, and has a work of separation of 1.51 J/m² for this one", "Sr₃Sn₂O₇ ends, before relaxing and in one cell of its face, in Sr₂O₂, Sn₂O₂ at 1.9 Å, O₂ at 2.3 Å", "PtP₂ ends, before relaxing and in one cell of its face, in P₂, Pt₂ at 0.6 Å, P₂ at 1.3 Å, P₂ at 2.9 Å"], "other_endings": [], "bonding": "shortest distance across 1.65 Å (P–O, the film's atom first); contacts within 1.17 times their covalent radii and 0.7 Å of both atoms' shortest: P–O 6.0 per nm² at 1.65 Å, Pt–Sr 6.0 per nm² at 3.01 Å", "structure": {"cell_A": [[5.709, 0.0, 0.0], [0.0, 5.791, 0.0], [0.0, 0.0, 56.0]], "symbols": "O O Sr Sr O O Sn Sn O O Sr Sr O O O O Sn Sn O O Sr Sr O O O O Sr Sr O O Sn Sn O O Sr Sr O O O O Sn Sn O O Sr Sr O O P P Pt Pt P P P P Pt Pt P P P P Pt Pt P P P P Pt Pt P P P P Pt Pt P P P P Pt Pt P P P P Pt Pt P P P P Pt Pt P P", "substrate_atoms": 48, "positions_from_the_learned_potential_A": [[1.44, 1.78, 7.22], [4.27, 4.01, 7.22], [1.43, 4.23, 7.44], [4.27, 1.55, 7.44], [2.85, 5.78, 8.98], [5.7, 0.0, 8.96], [1.43, 1.44, 9.22], [4.28, 4.35, 9.22], [2.86, 2.89, 9.53], [0.01, 2.9, 9.53], [4.28, 1.47, 11.25], [1.43, 4.32, 11.24], [4.28, 4.74, 11.24], [1.42, 1.05, 11.24], [2.85, 2.9, 12.96], [0.0, 2.9, 12.96], [4.28, 4.35, 13.25], [1.43, 1.44, 13.25], [2.85, 0.0, 13.49], [0.0, 0.0, 13.49], [4.28, 1.51, 15.07], [1.43, 4.28, 15.07], [4.28, 4.03, 15.28], [1.43, 1.76, 15.28], [1.43, 4.65, 17.45], [4.28, 1.14, 17.45], [1.43, 1.39, 17.66], [4.28, 4.41, 17.66], [2.85, 2.9, 19.23], [0.0, 2.9, 19.23], [1.43, 4.34, 19.48], [4.28, 1.45, 19.48], [2.85, 0.0, 19.77], [0.0, 0.0, 19.77], [4.27, 4.38, 21.45], [1.42, 1.41, 21.44], [4.29, 1.86, 21.52], [1.44, 3.93, 21.52], [2.77, 0.08, 23.43], [5.63, 5.71, 23.44], [4.28, 1.49, 23.51], [1.43, 4.31, 23.51], [2.92, 2.97, 23.99], [0.07, 2.82, 23.98], [4.37, 4.37, 25.45], [1.51, 1.42, 25.45], [3.98, 1.02, 26.1], [1.12, 4.78, 26.1], [4.2, 3.63, 48.78], [1.34, 2.17, 48.78], [3.47, 1.5, 48.12], [0.62, 4.3, 48.12], [2.86, 5.0, 47.71], [5.71, 0.8, 47.71], [5.69, 3.7, 45.98], [2.83, 2.1, 45.97], [0.61, 1.44, 45.37], [3.46, 4.35, 45.37], [1.25, 5.0, 44.77], [4.1, 0.8, 44.77], [4.1, 3.71, 43.17], [1.24, 2.09, 43.17], [3.47, 1.45, 42.54], [0.62, 4.34, 42.54], [2.85, 4.98, 41.91], [5.7, 0.81, 41.91], [5.7, 3.7, 40.31], [2.85, 2.09, 40.31], [0.62, 1.45, 39.69], [3.47, 4.34, 39.69], [1.24, 4.98, 39.06], [4.1, 0.81, 39.06], [4.1, 3.71, 37.46], [1.24, 2.09, 37.46], [3.47, 1.45, 36.83], [0.62, 4.34, 36.83], [2.85, 4.98, 36.21], [5.7, 0.81, 36.21], [5.7, 3.7, 34.61], [2.85, 2.09, 34.6], [0.62, 1.45, 33.98], [3.47, 4.34, 33.98], [1.24, 4.98, 33.36], [4.1, 0.81, 33.35], [4.11, 3.71, 31.76], [1.25, 2.09, 31.76], [3.48, 1.46, 31.14], [0.63, 4.34, 31.14], [2.84, 5.01, 30.57], [5.7, 0.79, 30.57], [0.03, 3.67, 28.81], [2.88, 2.13, 28.81], [0.67, 1.41, 28.37], [3.53, 4.39, 28.37], [1.39, 5.02, 27.71], [4.24, 0.79, 27.7]], "relaxed_positions_A": [[1.44, 1.78, 7.22], [4.27, 4.01, 7.22], [1.43, 4.23, 7.44], [4.27, 1.55, 7.44], [2.85, 5.78, 8.98], [5.7, 0.0, 8.96], [1.43, 1.44, 9.22], [4.28, 4.35, 9.22], [2.86, 2.89, 9.53], [0.01, 2.9, 9.53], [4.28, 1.47, 11.25], [1.43, 4.32, 11.24], [4.28, 4.74, 11.24], [1.42, 1.05, 11.24], [2.85, 2.9, 12.96], [0.0, 2.9, 12.96], [4.28, 4.35, 13.25], [1.43, 1.44, 13.25], [2.85, 0.0, 13.49], [0.0, 0.0, 13.49], [4.28, 1.51, 15.07], [1.43, 4.28, 15.07], [4.28, 4.03, 15.28], [1.43, 1.76, 15.28], [1.43, 4.65, 17.45], [4.28, 1.14, 17.45], [1.43, 1.39, 17.66], [4.28, 4.41, 17.66], [2.85, 2.9, 19.23], [0.0, 2.9, 19.23], [1.43, 4.34, 19.48], [4.28, 1.45, 19.48], [2.85, 0.0, 19.77], [0.0, 0.0, 19.77], [4.24, 4.37, 21.5], [1.39, 1.42, 21.5], [4.32, 1.85, 21.5], [1.46, 3.95, 21.5], [2.7, 0.16, 23.35], [5.56, 5.64, 23.35], [4.29, 1.47, 23.52], [1.44, 4.33, 23.52], [2.99, 3.02, 23.94], [0.13, 2.77, 23.94], [4.42, 4.33, 25.49], [1.57, 1.46, 25.49], [4.01, 0.98, 26.11], [1.15, 4.82, 26.11], [4.18, 3.63, 48.83], [1.32, 2.17, 48.83], [3.45, 1.5, 48.17], [0.6, 4.3, 48.17], [2.84, 5.0, 47.76], [5.69, 0.8, 47.76], [5.67, 3.7, 46.02], [2.82, 2.1, 46.02], [0.59, 1.45, 45.42], [3.45, 4.35, 45.42], [1.23, 5.0, 44.82], [4.09, 0.8, 44.82], [4.08, 3.71, 43.21], [1.22, 2.09, 43.21], [3.45, 1.45, 42.59], [0.6, 4.34, 42.59], [2.83, 4.98, 41.96], [5.68, 0.81, 41.96], [5.69, 3.7, 40.36], [2.83, 2.09, 40.36], [0.6, 1.45, 39.73], [3.45, 4.34, 39.73], [1.22, 4.98, 39.11], [4.08, 0.81, 39.11], [4.08, 3.71, 37.51], [1.22, 2.09, 37.51], [3.45, 1.45, 36.88], [0.6, 4.34, 36.88], [2.83, 4.98, 36.25], [5.68, 0.81, 36.25], [5.69, 3.7, 34.65], [2.83, 2.09, 34.65], [0.6, 1.45, 34.03], [3.45, 4.34, 34.03], [1.22, 4.98, 33.4], [4.08, 0.81, 33.4], [4.09, 3.71, 31.79], [1.23, 2.09, 31.79], [3.46, 1.45, 31.18], [0.61, 4.35, 31.19], [2.82, 5.02, 30.6], [5.68, 0.78, 30.6], [0.04, 3.67, 28.83], [2.89, 2.13, 28.83], [0.69, 1.43, 28.37], [3.55, 4.37, 28.37], [1.41, 5.03, 27.73], [4.27, 0.77, 27.73]], "largest_force_eV_per_A": 0.024}, "notes_on_the_results": {"warnings": ["The slab of PtP₂ carries a field, by which its levels are put 0.13 eV higher at the interface than in its middle. The values are less sure for that.", "Alone, the slab of PtP₂ has states deep in its gap, as a face that isn't fully reconstructed does. Its bare levels, the dipole and the work may therefore be far from a real surface's, and so may the line-up where the crystals hardly bond."]}, "run_times": ["structure search with the learned potential PET-MAD and D3 (96 atoms): 207 s on 16 vCPUs (AMD EPYC).", "r²SCAN+rVV10 potentials and edges of a bulk crystal in our DFT code, 2 runs (12 to 24 atoms): 4 to 11 s each on 16 vCPUs (AMD EPYC).", "HSE06 band edges of a bulk crystal in our DFT code (24 atoms): 8 s on 60 vCPUs (AMD EPYC).", "HSE06 band edges of a bulk crystal in our DFT code (12 atoms): 7 s on 16 vCPUs (AMD EPYC).", "r²SCAN+rVV10 relaxation of a slab in our DFT code, 3 runs (48 to 96 atoms): 42 to 425 s each on 16 vCPUs (Intel Xeon).", "r²SCAN+rVV10 single point of a slab in our DFT code, 3 runs (48 to 96 atoms): 44 to 269 s each on 16 vCPUs (AMD EPYC, Intel Xeon)."]}